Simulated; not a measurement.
{"formula": "BaCm2O4", "space_group": "Pnma", "property": "magnetic ground state among collinear orders", "method": {"name": "r²SCAN", "program": "dft", "known_error": "On compounds of Ce, Yb and the actinides in our tests, it told rightly whether a magnet has a net moment or is an antiferromagnet in 29 of 41, and gave moments to 30 of 43 that have no magnetic order."}, "notes": ["The moments are spins alone, and a site's is that within a sphere whose radius is about 0.4 of its atom's shortest bond.", "A label such as Cm1 counts that element's sites, in the structure's order.", "The values with spin–orbit coupling rest on a further run, with no atom moved and the spins started along c. All the others leave it out.", "Nearly all the compounds of Cm from which the hull is built are copies of like elements' compounds, so a missing competing phase is likelier than usual.", "The fillings of the 5f orbitals in these states weren't compared, so some of the difference between them may not be a coupling of the spins.", "The gap in r²SCAN is typically 20 to 30% too narrow, by our tests.", "With spin–orbit coupling a gap in r²SCAN is usually too narrow, so it needn't be nearer the real one than the gap without."], "caution": "Some of these results are doubtful; see the notes after them.", "values": {"magnetic_order": "antiferromagnetic", "kind_of_order_is_decided_in_this_method": true, "net_moment_μB_per_formula_unit": 0.0, "site_moments_μB": {"Cm1": [6.35, -6.35], "Cm2": [6.33, -6.33]}, "with_spin_orbit": {"sizes_of_spin_moments_μB": {"Cm": 6.16}}, "without_it_on_the_same_k_points": {"sizes_of_spin_moments_μB": {"Cm": 6.34}}, "list_of_orders": [{"order": "the ground state's order (spins opposed in none of the Cm1–Cm1 pairs at 3.58 Å and all of the Cm2–Cm2 pairs at 3.68 Å)", "energy_meV_per_magnetic_atom": -22}, {"order": "spins opposed in all of the Cm1–Cm1 pairs at 3.58 Å, half of the Cm2–Cm2 pairs at 3.68 Å and all of the Cm1–Cm2 pairs at 6.22 Å", "energy_meV_per_magnetic_atom": -21}, {"order": "spins opposed in all of the Cm1–Cm1 pairs at 3.58 Å, half of the Cm2–Cm2 pairs at 3.68 Å and none of the Cm1–Cm2 pairs at 6.22 Å", "energy_meV_per_magnetic_atom": -21}, {"order": "parallel spins", "energy_meV_per_magnetic_atom": 0}]}, "structure": {"cell": {"a": 10.595, "b": 3.578, "c": 12.412}, "sites": [["Ba", "4c", 0.2491, 0.25, 0.1472], ["Cm", "4c", 0.0803, 0.25, 0.389], ["Cm", "4c", 0.0759, 0.25, 0.8877], ["O", "4c", 0.0702, 0.25, 0.5767], ["O", "4c", 0.2875, 0.25, 0.8304], ["O", "4c", 0.3781, 0.25, 0.5189], ["O", "4c", 0.4847, 0.25, 0.2819]], "relaxed_in": "r²SCAN", "starting_structure": "a guess, made by putting other elements into another crystal's structure, with its cell estimated from like compounds, by learned potentials and a fit to DFT's volumes"}, "ground_state": {"method": "r²SCAN", "program": "dft", "energy_above_hull_meV_per_atom": 0}, "notes_on_the_results": {"notes": ["By their coarse meshes of k-points, the list's energies can be several meV off.", "Spins are parallel out to 3.58 Å, and opposed in all of the Cm2–Cm2 pairs at 3.68 Å and in all of the Cm1–Cm1 pairs at 3.70 Å. The spins form alternating (102) layers, 1.8 to 3.5 Å apart.", "This is the lowest state found from 52 collinear starts. The list's distances and energies, per Cm, are from rougher runs with fewer k-points, on the structure relaxed from parallel spins. With the full k-points, and relaxed only where that promised a gain, this state lies 22 meV per Cm below parallel spins. Relaxing this order promised next to no gain, so its structure is the one to which the parallel start relaxed. The list leaves out further states, from −18.9 up.", "The ground state's band edges weren't searched for again with spin–orbit coupling, so its gap with that may be too wide."]}}